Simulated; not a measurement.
{"series": "Paramagnetic pairs with a vacancy of O in Hf₀.₅Zr₀.₅O₂ in hafnia's polar orthorhombic form, with Hf and Zr in alternate (001) planes, at the charge +2", "what_changes": "its partner (a small v is a vacancy)", "about": "These values are gathered from the members' own records, and the series may have further members that aren't given here. A pair of members is compared in the methods that have both. The methods disagree on it if two put it in opposite orders, each by more than any stated margin, and it's otherwise too close to tell if one is within that margin. Signs are counted likewise. A percentage is null where the mean size is within the margin. Agreement between methods doesn't show that they're right.", "quantities": [{"quantity": "the principal hyperfine coupling of ¹⁷⁷Hf, for the shell and along the axis where it's largest in HSE06, in MHz", "methods_and_checks": ["These are calculated by DFT in VASP, in HSE06, a dielectric-dependent PBE0, r²SCAN and PBEsol, all at HSE06's static structure, with no spin–orbit coupling. Even in the hybrids, a small isotropic part can be off by tens of per cent or more for that reason, as each record's tests on radicals show. Each cell has one k-point. For the same spin density a coupling goes as 1/S. Against measured couplings, HSE06's median error in size was 7% for nuclei other than transition-metal guests' own, which passed our check, and 39% for those, which missed it: d³ and d⁵ ions were too small, and the d⁷ and d⁸ ions of Co, Ni and Cu too large."], "members": [{"member": "Al_Hf, S = 1/2", "note": "on site 3 of O's 4 kinds (2 Hf and 2 Zr at a mean 2.19 Å in the crystal); a small coupling of Zr is rough", "HSE06": -8.96, "DD-PBE0": -8.81, "r²SCAN": -9.26, "PBEsol": -8.04}, {"member": "Al_Zr, S = 1/2", "note": "on site 4 of O's 4 kinds (2 Hf and 2 Zr at a mean 2.19 Å in the crystal); a small coupling of Zr is rough", "HSE06": -8.17, "DD-PBE0": -7.74, "r²SCAN": -8.18, "PBEsol": -6.96}, {"member": "Ga_Hf, S = 1/2", "note": "on site 2 of O's 4 kinds (2 Hf and 1 Zr at a mean 2.11 Å in the crystal); a small coupling of Zr is rough", "HSE06": -10.5, "DD-PBE0": -10.2, "r²SCAN": -10.9, "PBEsol": -10.3}, {"member": "La_Hf, S = 1/2", "note": "on site 2 of O's 4 kinds (2 Hf and 1 Zr at a mean 2.11 Å in the crystal); a small coupling of Zr is rough", "HSE06": -23.9, "DD-PBE0": -22.8, "r²SCAN": -22.3, "PBEsol": -17.9}, {"member": "La_Zr, S = 1/2", "note": "on site 1 of O's 4 kinds (1 Hf and 2 Zr at a mean 2.11 Å in the crystal); a small coupling of Zr is rough", "HSE06": -24.4, "DD-PBE0": -23.2, "r²SCAN": -23.0, "PBEsol": -18.7}, {"member": "Sc_Hf, S = 1/2", "note": "on site 2 of O's 4 kinds (2 Hf and 1 Zr at a mean 2.11 Å in the crystal); a small coupling of Zr is rough", "HSE06": -1.92, "DD-PBE0": -1.73, "r²SCAN": -2.04, "PBEsol": -2.6}, {"member": "Y_Zr, S = 1/2", "note": "on site 1 of O's 4 kinds (1 Hf and 2 Zr at a mean 2.11 Å in the crystal); a small coupling of Zr is rough", "HSE06": -24.1, "DD-PBE0": -22.9, "r²SCAN": -22.5, "PBEsol": -18.2}], "agreement": {"margin": 1.0, "all methods": {"on_each_member's_sign": {"agree": 7, "disagree": 0}, "on_each_pair's_order": {"agree": 17, "disagree": 0, "too_close_to_tell": 4}}, "DD-PBE0 against HSE06": {"on_each_member's_sign": {"agree": 7, "disagree": 0}, "on_each_pair's_order": {"agree": 17, "disagree": 0, "too_close_to_tell": 4}, "mean_difference": 0.653, "mean_absolute_difference_as_percent_of_the_mean_size": 4.5, "mean_absolute_difference_in_changes_between_members_as_percent_of_their_mean_size": 5.2}, "r²SCAN against HSE06": {"on_each_member's_sign": {"agree": 7, "disagree": 0}, "on_each_pair's_order": {"agree": 17, "disagree": 0, "too_close_to_tell": 4}, "mean_difference": 0.539, "mean_absolute_difference_as_percent_of_the_mean_size": 5.3, "mean_absolute_difference_in_changes_between_members_as_percent_of_their_mean_size": 9.9}, "PBEsol against HSE06": {"on_each_member's_sign": {"agree": 7, "disagree": 0}, "on_each_pair's_order": {"agree": 17, "disagree": 0, "too_close_to_tell": 4}, "mean_difference": 2.75, "mean_absolute_difference_as_percent_of_the_mean_size": 20.2, "mean_absolute_difference_in_changes_between_members_as_percent_of_their_mean_size": 31.7}}}, {"quantity": "the principal hyperfine coupling of ¹⁷O, for the shell and along the axis where it's largest in HSE06, in MHz", "methods_and_checks": ["These are calculated by DFT in VASP, in HSE06, a dielectric-dependent PBE0, r²SCAN and PBEsol, all at HSE06's static structure, with no spin–orbit coupling. Even in the hybrids, a small isotropic part can be off by tens of per cent or more for that reason, as each record's tests on radicals show. Each cell has one k-point. For the same spin density a coupling goes as 1/S. Against measured couplings, HSE06's median error in size was 7% for nuclei other than transition-metal guests' own, which passed our check, and 39% for those, which missed it: d³ and d⁵ ions were too small, and the d⁷ and d⁸ ions of Co, Ni and Cu too large."], "members": [{"member": "Al_Hf, S = 1/2", "note": "on site 3 of O's 4 kinds (2 Hf and 2 Zr at a mean 2.19 Å in the crystal); a small coupling of Zr is rough", "HSE06": -280.0, "DD-PBE0": -268.0, "r²SCAN": -301.0, "PBEsol": -202.0}, {"member": "Al_Zr, S = 1/2", "note": "on site 4 of O's 4 kinds (2 Hf and 2 Zr at a mean 2.19 Å in the crystal); a small coupling of Zr is rough", "HSE06": -288.0, "DD-PBE0": -277.0, "r²SCAN": -312.0, "PBEsol": -209.0}, {"member": "Ga_Hf, S = 1/2", "note": "on site 2 of O's 4 kinds (2 Hf and 1 Zr at a mean 2.11 Å in the crystal); a small coupling of Zr is rough", "HSE06": -311.0, "DD-PBE0": -301.0, "r²SCAN": -339.0, "PBEsol": -215.0}, {"member": "La_Hf, S = 1/2", "note": "on site 2 of O's 4 kinds (2 Hf and 1 Zr at a mean 2.11 Å in the crystal); a small coupling of Zr is rough", "HSE06": -254.0, "DD-PBE0": -243.0, "r²SCAN": -261.0, "PBEsol": -178.0}, {"member": "La_Zr, S = 1/2", "note": "on site 1 of O's 4 kinds (1 Hf and 2 Zr at a mean 2.11 Å in the crystal); a small coupling of Zr is rough", "HSE06": -213.0, "DD-PBE0": -205.0, "r²SCAN": -220.0, "PBEsol": -160.0}, {"member": "Sc_Hf, S = 1/2", "note": "on site 2 of O's 4 kinds (2 Hf and 1 Zr at a mean 2.11 Å in the crystal); a small coupling of Zr is rough", "HSE06": -291.0, "DD-PBE0": -280.0, "r²SCAN": -306.0, "PBEsol": -188.0}, {"member": "Y_Zr, S = 1/2", "note": "on site 1 of O's 4 kinds (1 Hf and 2 Zr at a mean 2.11 Å in the crystal); a small coupling of Zr is rough", "HSE06": -237.0, "DD-PBE0": -226.0, "r²SCAN": -243.0, "PBEsol": -170.0}], "agreement": {"margin": 1.0, "all methods": {"on_each_member's_sign": {"agree": 7, "disagree": 0}, "on_each_pair's_order": {"agree": 19, "disagree": 2}}, "DD-PBE0 against HSE06": {"on_each_member's_sign": {"agree": 7, "disagree": 0}, "on_each_pair's_order": {"agree": 21, "disagree": 0}, "mean_difference": 10.6, "mean_absolute_difference_as_percent_of_the_mean_size": 3.9, "mean_absolute_difference_in_changes_between_members_as_percent_of_their_mean_size": 3.2}, "r²SCAN against HSE06": {"on_each_member's_sign": {"agree": 7, "disagree": 0}, "on_each_pair's_order": {"agree": 20, "disagree": 1}, "mean_difference": -15.4, "mean_absolute_difference_as_percent_of_the_mean_size": 5.8, "mean_absolute_difference_in_changes_between_members_as_percent_of_their_mean_size": 26.1}, "PBEsol against HSE06": {"on_each_member's_sign": {"agree": 7, "disagree": 0}, "on_each_pair's_order": {"agree": 19, "disagree": 2}, "mean_difference": 78.9, "mean_absolute_difference_as_percent_of_the_mean_size": 29.5, "mean_absolute_difference_in_changes_between_members_as_percent_of_their_mean_size": 48.4}}}, {"quantity": "the principal hyperfine coupling of ⁹¹Zr, for the shell and along the axis where it's largest in HSE06, in MHz", "methods_and_checks": ["These are calculated by DFT in VASP, in HSE06, a dielectric-dependent PBE0, r²SCAN and PBEsol, all at HSE06's static structure, with no spin–orbit coupling. Even in the hybrids, a small isotropic part can be off by tens of per cent or more for that reason, as each record's tests on radicals show. Each cell has one k-point. For the same spin density a coupling goes as 1/S. Against measured couplings, HSE06's median error in size was 7% for nuclei other than transition-metal guests' own, which passed our check, and 39% for those, which missed it: d³ and d⁵ ions were too small, and the d⁷ and d⁸ ions of Co, Ni and Cu too large."], "members": [{"member": "Al_Hf, S = 1/2", "note": "on site 3 of O's 4 kinds (2 Hf and 2 Zr at a mean 2.19 Å in the crystal); a small coupling of Zr is rough", "HSE06": 3.6, "DD-PBE0": 3.4, "r²SCAN": 3.29, "PBEsol": 3.04}, {"member": "Al_Zr, S = 1/2", "note": "on site 4 of O's 4 kinds (2 Hf and 2 Zr at a mean 2.19 Å in the crystal); a small coupling of Zr is rough", "HSE06": 5.13, "DD-PBE0": 4.75, "r²SCAN": 5.09, "PBEsol": 4.89}, {"member": "Ga_Hf, S = 1/2", "note": "on site 2 of O's 4 kinds (2 Hf and 1 Zr at a mean 2.11 Å in the crystal); a small coupling of Zr is rough", "HSE06": 10.3, "DD-PBE0": 9.78, "r²SCAN": 10.1, "PBEsol": 8.9}, {"member": "La_Hf, S = 1/2", "note": "on site 2 of O's 4 kinds (2 Hf and 1 Zr at a mean 2.11 Å in the crystal); a small coupling of Zr is rough", "HSE06": 5.89, "DD-PBE0": 5.51, "r²SCAN": 5.4, "PBEsol": 4.78}, {"member": "La_Zr, S = 1/2", "note": "on site 1 of O's 4 kinds (1 Hf and 2 Zr at a mean 2.11 Å in the crystal); a small coupling of Zr is rough", "HSE06": 5.1, "DD-PBE0": 4.78, "r²SCAN": 4.52, "PBEsol": 4.7}, {"member": "Sc_Hf, S = 1/2", "note": "on site 2 of O's 4 kinds (2 Hf and 1 Zr at a mean 2.11 Å in the crystal); a small coupling of Zr is rough", "HSE06": 13.2, "DD-PBE0": 12.9, "r²SCAN": 12.2, "PBEsol": 9.52}, {"member": "Y_Zr, S = 1/2", "note": "on site 1 of O's 4 kinds (1 Hf and 2 Zr at a mean 2.11 Å in the crystal); a small coupling of Zr is rough", "HSE06": 4.23, "DD-PBE0": 3.93, "r²SCAN": 3.69, "PBEsol": 3.25}], "agreement": {"margin": 1.0, "all methods": {"on_each_member's_sign": {"agree": 7, "disagree": 0}, "on_each_pair's_order": {"agree": 14, "disagree": 0, "too_close_to_tell": 7}}, "DD-PBE0 against HSE06": {"on_each_member's_sign": {"agree": 7, "disagree": 0}, "on_each_pair's_order": {"agree": 15, "disagree": 0, "too_close_to_tell": 6}, "mean_difference": -0.343, "mean_absolute_difference_as_percent_of_the_mean_size": 5.1, "mean_absolute_difference_in_changes_between_members_as_percent_of_their_mean_size": 2.9}, "r²SCAN against HSE06": {"on_each_member's_sign": {"agree": 7, "disagree": 0}, "on_each_pair's_order": {"agree": 15, "disagree": 0, "too_close_to_tell": 6}, "mean_difference": -0.451, "mean_absolute_difference_as_percent_of_the_mean_size": 6.7, "mean_absolute_difference_in_changes_between_members_as_percent_of_their_mean_size": 9.3}, "PBEsol against HSE06": {"on_each_member's_sign": {"agree": 7, "disagree": 0}, "on_each_pair's_order": {"agree": 14, "disagree": 0, "too_close_to_tell": 7}, "mean_difference": -1.2, "mean_absolute_difference_as_percent_of_the_mean_size": 17.6, "mean_absolute_difference_in_changes_between_members_as_percent_of_their_mean_size": 30.8}}}]}